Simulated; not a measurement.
{"series": "Adsorption of SiMe3(OMe) on H-ended (100) faces, beyond DFT", "what_changes": "the semiconductor", "about": "These values are gathered from the members' own records, and the series may have further members that aren't given here. A pair of members is compared in the methods that have both. The methods disagree on it if two put it in opposite orders, each by more than any stated margin, and it's otherwise too close to tell if one is within that margin. Signs are counted likewise. A percentage is null where the mean size is within the margin. Agreement between methods doesn't show that they're right.", "quantities": [{"quantity": "adsorption energy, in eV", "methods_and_checks": ["Plane-wave PAW DFT, with one adsorbate in a periodic slab's cell. A learned potential proposed the poses, r²SCAN+rVV10 relaxed the best, and the other functionals took its lowest structure, which they relaxed again on metals and left as it was elsewhere, so another form may be lower in them. Each value is for the lowest structure found in which the adsorbate stays whole, counted from the clean slab and the free adsorbate, and is negative for binding. A member that reacted in every start, or in effect in its lowest structure, is missing. Reactions weren't searched for and no barrier was calculated, so a member with no remark on a lower product may be only metastable too. Members can also differ in their cell, as each one's coverage shows, and unlike surfaces in their slab's thickness and in how fully they're ended. The methods beyond DFT are single points on r²SCAN+rVV10's structures. The RPA takes the whole slab and PBEsol's orbitals, and rSE adds renormalised single excitations. A CCSD(T)-corrected value is RPA+rSE's on the slab, or failing that r²SCAN+rVV10's, plus CCSD(T)'s difference from it on a capped cluster."], "members": [{"member": "Si(100)-(2×1), with one H on each dimer atom", "note": "0.8 per nm²; no bond to the surface; in r²SCAN+rVV10 its class is unchecked against measurements; in CCSD(T) its class is unchecked against measurements", "CCSD(T)-corrected": -0.33, "RPA+rSE": -0.34, "RPA": -0.25, "r²SCAN+rVV10": -0.34, "rev-vdW-DF2": -0.35, "RPBE-D3": -0.35, "HSE06-D3": -0.45, "ωB97M-V": -0.43}, {"member": "Si₀.₅Ge₀.₅(100)-(2×1), with one H on each dimer atom", "note": "0.8 per nm²; no bond to the surface; in r²SCAN+rVV10 its class is unchecked against measurements; in RPA+rSE its class is unchecked against measurements", "RPA+rSE": -0.39, "RPA": -0.28, "r²SCAN+rVV10": -0.38, "rev-vdW-DF2": -0.36, "RPBE-D3": -0.36, "HSE06-D3": -0.49, "ωB97M-V": -0.48}], "agreement": {"margin": 0.05, "all methods": {"on_each_member's_sign": {"agree": 2, "disagree": 0}, "on_each_pair's_order": {"agree": 0, "disagree": 0, "too_close_to_tell": 1}}, "RPA against RPA+rSE": {"on_each_member's_sign": {"agree": 2, "disagree": 0}, "on_each_pair's_order": {"agree": 0, "disagree": 0, "too_close_to_tell": 1}, "mean_difference": 0.1, "mean_absolute_difference_as_percent_of_the_mean_size": 27.4, "mean_absolute_difference_in_changes_between_members_as_percent_of_their_mean_size": null}, "r²SCAN+rVV10 against RPA+rSE": {"on_each_member's_sign": {"agree": 2, "disagree": 0}, "on_each_pair's_order": {"agree": 0, "disagree": 0, "too_close_to_tell": 1}, "mean_difference": 0.005, "mean_absolute_difference_as_percent_of_the_mean_size": 1.4, "mean_absolute_difference_in_changes_between_members_as_percent_of_their_mean_size": null}, "rev-vdW-DF2 against RPA+rSE": {"on_each_member's_sign": {"agree": 2, "disagree": 0}, "on_each_pair's_order": {"agree": 0, "disagree": 0, "too_close_to_tell": 1}, "mean_difference": 0.01, "mean_absolute_difference_as_percent_of_the_mean_size": 5.5, "mean_absolute_difference_in_changes_between_members_as_percent_of_their_mean_size": null}, "RPBE-D3 against RPA+rSE": {"on_each_member's_sign": {"agree": 2, "disagree": 0}, "on_each_pair's_order": {"agree": 0, "disagree": 0, "too_close_to_tell": 1}, "mean_difference": 0.01, "mean_absolute_difference_as_percent_of_the_mean_size": 5.5, "mean_absolute_difference_in_changes_between_members_as_percent_of_their_mean_size": null}, "HSE06-D3 against RPA+rSE": {"on_each_member's_sign": {"agree": 2, "disagree": 0}, "on_each_pair's_order": {"agree": 0, "disagree": 0, "too_close_to_tell": 1}, "mean_difference": -0.105, "mean_absolute_difference_as_percent_of_the_mean_size": 28.8, "mean_absolute_difference_in_changes_between_members_as_percent_of_their_mean_size": null}, "ωB97M-V against RPA+rSE": {"on_each_member's_sign": {"agree": 2, "disagree": 0}, "on_each_pair's_order": {"agree": 0, "disagree": 0, "too_close_to_tell": 1}, "mean_difference": -0.09, "mean_absolute_difference_as_percent_of_the_mean_size": 24.7, "mean_absolute_difference_in_changes_between_members_as_percent_of_their_mean_size": null}}}]}